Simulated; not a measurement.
{"material": "P-3m1 La₂O₂Se(0001) on C2/m MgMoO₄(110)", "family": "junctions of semiconductors and insulators", "design": {"substrate": "MgMoO4", "film": "La2O2Se", "fit": 1}, "method": "One abrupt interface between two stoichiometric slabs in vacuum, at 0 K, with the film strained to the substrate. Indices are on the axes of each space group's standard setting. Each crystal was relaxed beforehand in r²SCAN+rVV10 in VASP. The learned potential PET-MAD ranked its faces and endings, and with D3 chose the arrangement, and but for magnetic metals and some other magnets set the film's thinning and inner displacements and each slab's far face, which DFT holds as they are. r²SCAN+rVV10 in our DFT code (PAW, 480 eV, dipole correction) relaxed up to 6 Å on each side of the interface, and the same atoms of each slab alone, for up to three pairs of endings. The values are those of the pair with the highest work of separation less the cost of its two cuts, which is the potential's less what the bare slabs gain in DFT. Band edges are those of the unstrained bulk crystals in HSE06, plus any spin–orbit shift from r²SCAN in VASP, lined up by the atoms' potentials in each slab's middle, and followed to the interface along any field there.", "check_against_measurements": {"summary": "The valence offsets were compared with published measurements on 103 pairs, whatever face was measured, and the conduction offsets on 40, many of them derived from measured gaps. They were 0.91 and 0.93 eV off (root mean square). Half of the valence offsets were within 0.38 eV, but 19 missed by over 1 eV, and the worst by 3.9 eV. Sorted afterwards, those with a face that is said to be made neutral by a partly filled plane, or with a warning of a field, did no better than predicting no change, and those with a gap of over 6 eV were about 1.2 eV off. The work and the dipole are unchecked. About a fifth of the library was added after this comparison: most of its magnets, ordered alloys and semimetals, every crystal of over 24 atoms, and those with Pr, Nd or a noble gas.", "properties": {"valence offset": {"bar": "missed, with a mean error in a change of 0.92 eV, against a bar of 0.35 and 1.76 for predicting no change", "least_change_taken_as_resolved": "0.95 eV"}, "conduction offset": {"bar": "missed, with a mean error in a change of 0.70 eV, against a bar of 0.35 and 1.42 for predicting no change", "least_change_taken_as_resolved": "0.95 eV"}}}, "warnings": ["Nothing tests how far the two crystals would react in time, or whether this interface could be grown. Other faces, endings or oxygen contents can give very different values."], "substrate": {"formula": "MgMoO4", "space_group": "C2/m", "lattice_lengths_A": [10.24, 9.211, 7.018], "face": "(110)", "cells_in_the_ending": 1, "outer_planes_before_relaxing": "O₂, Mg₂O₄ at 0.6 Å, Mo₂ at 1.0 Å, O₃ at 2.6 Å", "on_the_relaxed_bare_face": "each element's outermost atom lies at a depth of 0.0 Å for O, 0.5 Å for Mg and 0.8 Å for Mo", "hse06_gap_eV": 5.12, "r2scan_rvv10_gap_without_spin_orbit_coupling_eV": 4.03, "spin_orbit_coupling_included": true, "bare_ionisation_energy_eV": 7.97, "bare_electron_affinity_eV": 2.86}, "film": {"formula": "La2O2Se", "space_group": "P-3m1", "lattice_lengths_A": [4.074, 4.074, 7.153], "face": "(0001)", "cells_in_the_ending": 1, "outer_planes_before_relaxing": "O, La at 0.6 Å, Se at 2.7 Å", "on_the_relaxed_bare_face": "each element's outermost atom lies at a depth of 0.0 Å for O, 0.6 Å for La and 2.7 Å for Se", "note": "The lattice lengths are the unstrained crystal's, and the bare levels the strained film's.", "hse06_gap_eV": 3.26, "r2scan_rvv10_gap_without_spin_orbit_coupling_eV": 2.71, "spin_orbit_coupling_included": true, "bare_ionisation_energy_eV": 4.89, "bare_electron_affinity_eV": 1.63}, "fit": "7 cells of La₂O₂Se(0001) on 2 of MgMoO₄(110), with [1-100] along [1-10], in 94.3 Å² and 249 atoms; the film is strained by −1.8% and −4.6% in the plane and +2.7% along its normal", "values": {"valence_offset_eV": 2.48, "conduction_offset_eV": 0.62, "work_of_separation_J_per_m2": 0.85, "shortest_distance_across_A": 2.03, "interface_dipole_eV": -0.61, "alignment": "staggered (type II), with the lower conduction edge in MgMoO₄ and the higher valence edge in La₂O₂Se"}, "standard_errors": {}, "definitions": {"valence_offset_eV": "The film's valence edge less the substrate's.", "conduction_offset_eV": "The film's conduction edge less the substrate's.", "work_of_separation_J_per_m2": "The energy to part the interface into two relaxed slabs, with the film still strained.", "shortest_distance_across_A": "The shortest distance between an atom of the substrate and one of the film.", "interface_dipole_eV": "How far joining raises the film's levels against the substrate's, from where a common vacuum level puts them."}, "search": ["the learned potential PET-MAD, with D3's dispersion, relaxed 32 placings, and has a work of separation of 0.82 J/m² for this one", "MgMoO₄ ends, before relaxing and in one cell of its face, in O₂, Mg₂O₄ at 0.6 Å, Mo₂ at 1.0 Å, O₃ at 2.6 Å", "La₂O₂Se ends, before relaxing and in one cell of its face, in O, La at 0.6 Å, Se at 2.7 Å"], "other_endings": [], "bonding": "shortest distance across 2.03 Å (O–Mg, the film's atom first); contacts within 1.17 times their covalent radii and 0.7 Å of both atoms' shortest: O–Mg 4.2 per nm² at 2.03–2.16 Å, O–Mo 2.1 per nm² at 2.30–2.42 Å, La–O 10.6 per nm² at 2.55–3.14 Å", "structure": {"cell_A": [[6.887, 0.0, 0.0], [3.117, 13.686, 0.0], [0.0, 0.0, 53.76]], "symbols": "O O Mg O O Mg O O Mo Mo O O O O Mo Mo O O Mg O O Mg O O O O Mg O O Mg O O Mo Mo O O O O Mo Mo O O Mg O O Mg O O O O Mg O O Mg O O Mo Mo O O O O Mo Mo O O Mg O O Mg O O O O Mg O O Mg O O Mo Mo O O O O Mo Mo O O Mg O O Mg O O O O Mg O O Mg O O Mo Mo O O O O Mo Mo O O Mg O O Mg O O O O Mg O O Mg O O Mo Mo O O O O Mo Mo O O Mg O O Mg O O O La Se La O O La Se La O O La Se La O O La Se La O O La Se La O O La Se La O O La Se La O O La Se La O O La Se La O O La Se La O O La Se La O O La Se La O O La Se La O O La Se La O O La Se La O O La Se La O O La Se La O O La Se La O O La Se La O O La Se La O O La Se La O", "substrate_atoms": 144, "positions_from_the_learned_potential_A": [[5.51, 4.83, 6.71], [7.19, 2.54, 6.96], [5.14, 2.88, 7.17], [5.16, 0.81, 6.94], [1.42, 5.37, 7.14], [0.32, 0.49, 7.33], [3.13, 3.11, 7.14], [2.33, 0.21, 7.2], [5.49, 6.41, 7.49], [1.56, 3.68, 7.64], [5.0, 3.07, 9.14], [5.79, 6.16, 9.2], [0.62, 0.65, 9.29], [1.35, 3.63, 9.37], [4.76, 2.99, 10.85], [0.88, 0.25, 10.96], [4.0, 6.38, 11.21], [3.18, 3.53, 11.32], [6.02, 6.2, 11.23], [4.91, 1.32, 11.34], [8.08, 5.84, 11.32], [1.2, 3.79, 11.4], [5.99, 4.11, 11.66], [0.89, 1.81, 11.86], [6.2, 6.26, 13.34], [1.11, 3.97, 13.54], [5.89, 4.29, 13.79], [5.9, 2.24, 13.9], [2.18, 6.76, 13.93], [1.08, 1.88, 13.94], [3.9, 4.51, 14.0], [3.11, 1.67, 14.02], [4.68, 0.96, 14.27], [2.31, 5.07, 14.41], [5.86, 4.52, 15.79], [4.94, 0.56, 15.94], [1.33, 2.08, 15.96], [1.97, 4.96, 16.11], [5.52, 4.41, 17.49], [1.59, 1.67, 17.63], [3.16, 0.96, 17.88], [3.92, 4.96, 17.9], [5.19, 0.75, 17.95], [5.64, 2.72, 17.96], [0.36, 0.39, 18.0], [1.93, 5.19, 18.11], [6.71, 5.51, 18.36], [1.62, 3.22, 18.56], [5.37, 0.82, 20.04], [1.84, 5.37, 20.24], [6.6, 5.66, 20.51], [6.61, 3.59, 20.7], [1.31, 1.29, 20.75], [1.8, 3.26, 20.68], [4.62, 5.94, 20.7], [3.83, 3.02, 20.85], [5.4, 2.3, 21.06], [3.03, 6.5, 21.09], [6.35, 5.72, 22.63], [5.63, 1.8, 22.73], [2.04, 3.35, 22.8], [2.7, 6.52, 22.8], [6.1, 5.62, 24.34], [2.27, 3.16, 24.51], [3.92, 2.64, 24.84], [4.47, 6.07, 24.79], [5.93, 1.93, 24.75], [6.44, 3.92, 24.78], [1.17, 1.76, 24.97], [2.46, 6.76, 24.83], [9.45, 13.29, 24.85], [2.11, 4.82, 25.17], [7.07, 11.67, 6.71], [8.74, 9.39, 6.96], [6.7, 9.73, 7.17], [6.72, 7.65, 6.94], [2.98, 12.21, 7.14], [1.88, 7.33, 7.33], [4.69, 9.95, 7.14], [3.89, 7.06, 7.2], [7.05, 13.25, 7.49], [3.12, 10.52, 7.64], [6.56, 9.91, 9.14], [7.34, 13.0, 9.2], [2.18, 7.5, 9.29], [2.91, 10.47, 9.37], [6.32, 9.84, 10.85], [2.44, 7.1, 10.96], [5.56, 13.22, 11.21], [4.74, 10.38, 11.32], [7.58, 13.04, 11.23], [6.47, 8.16, 11.34], [9.64, 12.69, 11.32], [2.76, 10.63, 11.4], [7.54, 10.95, 11.66], [2.45, 8.66, 11.86], [7.76, 13.11, 13.34], [2.67, 10.81, 13.54], [7.45, 11.13, 13.79], [7.46, 9.08, 13.9], [3.74, 13.6, 13.93], [2.64, 8.73, 13.94], [5.46, 11.36, 14.0], [4.67, 8.52, 14.02], [6.24, 7.81, 14.27], [3.87, 11.91, 14.41], [7.42, 11.37, 15.79], [6.5, 7.4, 15.94], [2.89, 8.92, 15.96], [3.52, 11.8, 16.11], [7.07, 11.25, 17.49], [3.14, 8.51, 17.63], [4.72, 7.8, 17.88], [5.48, 11.81, 17.9], [6.74, 7.6, 17.95], [7.2, 9.56, 17.96], [1.92, 7.24, 18.0], [3.49, 12.03, 18.11], [8.27, 12.35, 18.36], [3.18, 10.06, 18.56], [6.93, 7.67, 20.04], [3.4, 12.22, 20.24], [8.2, 12.51, 20.38], [8.11, 10.46, 20.48], [2.92, 8.17, 20.55], [3.33, 10.13, 20.56], [6.21, 12.82, 20.48], [5.35, 9.9, 20.92], [6.96, 9.2, 20.99], [4.66, 13.27, 21.08], [8.16, 12.6, 22.35], [7.43, 8.81, 22.62], [3.14, 10.47, 22.55], [4.63, 13.04, 22.81], [7.99, 12.58, 24.07], [3.78, 9.85, 24.04], [5.15, 8.81, 23.8], [6.72, 13.68, 24.56], [7.04, 8.97, 24.63], [7.47, 11.0, 24.7], [2.51, 8.85, 24.9], [4.69, 13.36, 24.78], [7.23, 6.92, 24.98], [4.3, 11.16, 25.11], [6.98, 3.32, 47.05], [5.78, 5.27, 46.45], [4.68, 3.31, 44.33], [6.97, 3.3, 42.21], [5.76, 5.24, 41.55], [6.98, 3.32, 39.74], [5.77, 5.25, 39.09], [4.67, 3.3, 36.98], [6.97, 3.3, 34.87], [5.76, 5.24, 34.21], [6.98, 3.32, 32.4], [5.77, 5.25, 31.72], [4.66, 3.25, 29.65], [6.97, 3.31, 27.59], [5.84, 5.27, 27.13], [3.49, 5.28, 47.05], [2.29, 7.22, 46.45], [8.07, 5.27, 44.33], [3.48, 5.26, 42.21], [2.27, 7.2, 41.55], [3.49, 5.27, 39.74], [2.28, 7.21, 39.09], [8.07, 5.26, 36.98], [3.48, 5.26, 34.87], [2.27, 7.2, 34.21], [3.49, 5.27, 32.4], [2.28, 7.21, 31.73], [1.24, 5.24, 29.68], [3.54, 5.17, 27.51], [2.41, 7.11, 26.92], [3.4, 9.19, 47.05], [9.08, 11.13, 46.45], [7.98, 9.18, 44.33], [3.38, 9.17, 42.21], [9.06, 11.11, 41.55], [3.39, 9.18, 39.74], [9.07, 11.12, 39.09], [7.97, 9.17, 36.98], [3.38, 9.17, 34.87], [9.06, 11.11, 34.21], [3.39, 9.18, 32.4], [9.07, 11.12, 31.72], [7.98, 9.19, 29.63], [3.32, 9.19, 27.48], [8.96, 11.07, 27.16], [6.89, 7.23, 47.05], [5.68, 9.18, 46.45], [4.58, 7.22, 44.33], [6.87, 7.21, 42.21], [5.67, 9.15, 41.55], [6.88, 7.23, 39.74], [5.68, 9.16, 39.09], [4.58, 7.21, 36.98], [6.87, 7.21, 34.87], [5.67, 9.15, 34.21], [6.88, 7.23, 32.4], [5.68, 9.16, 31.73], [4.57, 7.25, 29.61], [6.96, 7.18, 27.61], [6.07, 9.09, 26.59], [3.3, 13.1, 47.05], [5.87, 1.36, 46.45], [7.89, 13.09, 44.33], [3.29, 13.08, 42.21], [5.85, 1.33, 41.55], [3.3, 13.09, 39.74], [5.86, 1.34, 39.09], [7.88, 13.08, 36.98], [3.29, 13.08, 34.87], [5.85, 1.33, 34.21], [3.3, 13.09, 32.4], [5.85, 1.34, 31.73], [7.77, 13.09, 29.62], [3.11, 13.08, 27.58], [5.76, 1.48, 26.77], [6.79, 11.14, 47.05], [5.59, 13.09, 46.45], [4.49, 11.13, 44.33], [6.78, 11.12, 42.21], [5.57, 13.06, 41.55], [6.79, 11.14, 39.74], [5.58, 13.07, 39.09], [4.48, 11.12, 36.98], [6.78, 11.12, 34.87], [5.57, 13.06, 34.21], [6.79, 11.14, 32.4], [5.57, 13.08, 31.73], [4.49, 11.1, 29.59], [6.68, 11.12, 27.38], [5.26, 13.13, 26.77], [3.58, 1.37, 47.05], [2.38, 3.31, 46.45], [1.28, 1.36, 44.33], [3.57, 1.35, 42.21], [2.36, 3.29, 41.55], [3.58, 1.36, 39.74], [2.37, 3.3, 39.09], [1.27, 1.35, 36.98], [3.57, 1.35, 34.87], [2.36, 3.29, 34.21], [3.58, 1.36, 32.4], [2.37, 3.29, 31.73], [1.24, 1.3, 29.65], [3.49, 1.3, 27.4], [2.35, 3.18, 27.14]], "relaxed_positions_A": [[5.51, 4.83, 6.71], [7.19, 2.54, 6.96], [5.14, 2.88, 7.17], [5.16, 0.81, 6.94], [1.42, 5.37, 7.14], [0.32, 0.49, 7.33], [3.13, 3.11, 7.14], [2.33, 0.21, 7.2], [5.49, 6.41, 7.49], [1.56, 3.68, 7.64], [5.0, 3.07, 9.14], [5.79, 6.16, 9.2], [0.62, 0.65, 9.29], [1.35, 3.63, 9.37], [4.76, 2.99, 10.85], [0.88, 0.25, 10.96], [4.0, 6.38, 11.21], [3.18, 3.53, 11.32], [6.02, 6.2, 11.23], [4.91, 1.32, 11.34], [8.08, 5.84, 11.32], [1.2, 3.79, 11.4], [5.99, 4.11, 11.66], [0.89, 1.81, 11.86], [6.2, 6.26, 13.34], [1.11, 3.97, 13.54], [5.89, 4.29, 13.79], [5.9, 2.24, 13.9], [2.18, 6.76, 13.93], [1.08, 1.88, 13.94], [3.9, 4.51, 14.0], [3.11, 1.67, 14.02], [4.68, 0.96, 14.27], [2.31, 5.07, 14.41], [5.86, 4.52, 15.79], [4.94, 0.56, 15.94], [1.33, 2.08, 15.96], [1.97, 4.96, 16.11], [5.52, 4.41, 17.49], [1.59, 1.67, 17.63], [3.16, 0.96, 17.88], [3.92, 4.96, 17.9], [5.19, 0.75, 17.95], [5.64, 2.72, 17.96], [0.36, 0.39, 18.0], [1.93, 5.19, 18.11], [6.71, 5.51, 18.36], [1.62, 3.22, 18.56], [5.37, 0.82, 20.04], [1.84, 5.37, 20.24], [6.62, 5.67, 20.66], [6.6, 3.59, 20.7], [1.31, 1.27, 20.75], [1.78, 3.25, 20.73], [4.64, 5.91, 20.78], [3.81, 3.02, 20.84], [5.38, 2.3, 21.05], [3.04, 6.5, 21.08], [6.44, 5.64, 22.8], [5.6, 1.77, 22.7], [1.93, 3.36, 22.79], [2.63, 6.58, 22.77], [6.13, 5.54, 24.51], [2.17, 3.19, 24.51], [3.85, 2.74, 24.75], [4.44, 5.98, 24.73], [5.89, 1.86, 24.68], [6.51, 3.77, 24.8], [1.2, 1.65, 24.92], [2.39, 6.82, 24.75], [9.52, 13.17, 24.79], [1.99, 4.9, 25.1], [7.07, 11.67, 6.71], [8.74, 9.39, 6.96], [6.7, 9.73, 7.17], [6.72, 7.65, 6.94], [2.98, 12.21, 7.14], [1.88, 7.33, 7.33], [4.69, 9.95, 7.14], [3.89, 7.06, 7.2], [7.05, 13.25, 7.49], [3.12, 10.52, 7.64], [6.56, 9.91, 9.14], [7.34, 13.0, 9.2], [2.18, 7.5, 9.29], [2.91, 10.47, 9.37], [6.32, 9.84, 10.85], [2.44, 7.1, 10.96], [5.56, 13.22, 11.21], [4.74, 10.38, 11.32], [7.58, 13.04, 11.23], [6.47, 8.16, 11.34], [9.64, 12.69, 11.32], [2.76, 10.63, 11.4], [7.54, 10.95, 11.66], [2.45, 8.66, 11.86], [7.76, 13.11, 13.34], [2.67, 10.81, 13.54], [7.45, 11.13, 13.79], [7.46, 9.08, 13.9], [3.74, 13.6, 13.93], [2.64, 8.73, 13.94], [5.46, 11.36, 14.0], [4.67, 8.52, 14.02], [6.24, 7.81, 14.27], [3.87, 11.91, 14.41], [7.42, 11.37, 15.79], [6.5, 7.4, 15.94], [2.89, 8.92, 15.96], [3.52, 11.8, 16.11], [7.07, 11.25, 17.49], [3.14, 8.51, 17.63], [4.72, 7.8, 17.88], [5.48, 11.81, 17.9], [6.74, 7.6, 17.95], [7.2, 9.56, 17.96], [1.92, 7.24, 18.0], [3.49, 12.03, 18.11], [8.27, 12.35, 18.36], [3.18, 10.06, 18.56], [6.93, 7.67, 20.04], [3.4, 12.22, 20.24], [8.2, 12.51, 20.4], [8.1, 10.46, 20.46], [2.96, 8.15, 20.49], [3.3, 10.13, 20.59], [6.22, 12.82, 20.37], [5.33, 9.93, 20.9], [6.93, 9.22, 20.97], [4.7, 13.25, 21.05], [8.07, 12.63, 22.34], [7.39, 8.84, 22.6], [3.04, 10.53, 22.54], [4.77, 12.97, 22.77], [8.0, 12.54, 24.06], [3.73, 9.84, 23.98], [5.02, 8.73, 23.63], [6.82, 13.7, 24.64], [6.81, 8.97, 24.56], [7.38, 10.96, 24.64], [2.48, 8.89, 24.86], [4.77, 13.29, 24.74], [7.18, 7.01, 24.99], [4.38, 11.09, 25.05], [6.98, 3.34, 46.93], [5.77, 5.28, 46.32], [4.67, 3.33, 44.2], [6.96, 3.32, 42.08], [5.76, 5.26, 41.42], [6.97, 3.33, 39.62], [5.77, 5.27, 38.96], [4.67, 3.32, 36.85], [6.96, 3.32, 34.74], [5.76, 5.26, 34.08], [6.97, 3.33, 32.27], [5.77, 5.26, 31.6], [4.65, 3.28, 29.48], [6.95, 3.3, 27.44], [5.91, 5.32, 26.79], [3.49, 5.29, 46.93], [2.28, 7.24, 46.32], [8.07, 5.28, 44.2], [3.47, 5.27, 42.08], [2.27, 7.21, 41.42], [3.48, 5.29, 39.62], [2.28, 7.22, 38.96], [8.06, 5.27, 36.85], [3.47, 5.27, 34.74], [2.27, 7.21, 34.08], [3.48, 5.29, 32.27], [2.28, 7.22, 31.61], [1.24, 5.24, 29.52], [3.55, 5.18, 27.29], [2.45, 7.14, 26.82], [3.4, 9.2, 46.93], [9.08, 11.15, 46.32], [7.98, 9.19, 44.2], [3.38, 9.18, 42.08], [9.06, 11.12, 41.42], [3.39, 9.2, 39.62], [9.07, 11.13, 38.96], [7.97, 9.18, 36.85], [3.38, 9.18, 34.74], [9.06, 11.12, 34.08], [3.39, 9.2, 32.27], [9.06, 11.14, 31.61], [7.99, 9.21, 29.51], [3.39, 9.21, 27.37], [8.96, 11.09, 27.02], [6.89, 7.25, 46.93], [5.68, 9.19, 46.32], [4.58, 7.24, 44.2], [6.87, 7.23, 42.08], [5.66, 9.17, 41.42], [6.88, 7.24, 39.62], [5.67, 9.18, 38.96], [4.57, 7.23, 36.85], [6.87, 7.23, 34.74], [5.66, 9.17, 34.08], [6.88, 7.24, 32.27], [5.67, 9.17, 31.61], [4.58, 7.22, 29.47], [6.99, 7.22, 27.52], [5.92, 9.09, 26.53], [3.3, 13.11, 46.93], [5.87, 1.37, 46.32], [7.88, 13.1, 44.2], [3.29, 13.1, 42.08], [5.85, 1.35, 41.42], [3.3, 13.11, 39.62], [5.86, 1.36, 38.96], [7.88, 13.09, 36.85], [3.29, 13.1, 34.74], [5.85, 1.35, 34.08], [3.3, 13.11, 32.27], [5.85, 1.36, 31.61], [7.77, 13.1, 29.51], [3.11, 13.07, 27.48], [5.72, 1.43, 26.67], [6.79, 11.16, 46.93], [5.59, 13.1, 46.32], [4.49, 11.15, 44.2], [6.78, 11.14, 42.08], [5.57, 13.08, 41.42], [6.79, 11.15, 39.62], [5.58, 13.09, 38.96], [4.48, 11.14, 36.85], [6.78, 11.14, 34.74], [5.57, 13.08, 34.08], [6.79, 11.15, 32.27], [5.57, 13.09, 31.62], [4.48, 11.11, 29.49], [6.69, 11.12, 27.31], [5.29, 13.08, 26.72], [3.58, 1.38, 46.93], [2.38, 3.33, 46.32], [1.28, 1.37, 44.2], [3.57, 1.36, 42.08], [2.36, 3.3, 41.42], [3.58, 1.38, 39.62], [2.37, 3.31, 38.96], [1.27, 1.36, 36.85], [3.57, 1.36, 34.74], [2.36, 3.3, 34.08], [3.58, 1.38, 32.27], [2.37, 3.31, 31.61], [1.23, 1.33, 29.52], [3.46, 1.3, 27.3], [2.31, 3.19, 26.93]], "largest_force_eV_per_A": 0.038}, "notes_on_the_results": {"warnings": ["In the slab of La₂O₂Se, the elements' potentials have shifted from the bulk's by amounts that differ by 0.32 eV, and their mean places its edges."]}, "run_times": ["structure search with the learned potential PET-MAD and D3 (249 atoms): 1,041 s on 16 vCPUs (AMD EPYC).", "r²SCAN+rVV10 potentials and edges of a bulk crystal in our DFT code, 2 runs (5 to 24 atoms): 5 to 17 s each on 16 vCPUs (AMD EPYC, Intel Xeon).", "HSE06 band edges of a bulk crystal in our DFT code (24 atoms): 19 s on 60 vCPUs (AMD EPYC).", "HSE06 band edges of a bulk crystal in our DFT code (5 atoms): 7 s on 16 vCPUs (AMD EPYC).", "r²SCAN+rVV10 relaxation of a slab in our DFT code, 3 runs (105 to 249 atoms): 140 to 2,111 s each on 16 vCPUs (AMD EPYC).", "r²SCAN+rVV10 single point of a slab in our DFT code, 3 runs (105 to 249 atoms): 101 to 426 s each on 16 vCPUs (AMD EPYC, Intel Xeon)."]}